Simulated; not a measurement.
{"title": "Diffusion of Hf through Ta₄N₅, as an interstitial", "series": ["Guests in Ta₄N₅, between the sites", "Hf in conducting nitrides, between the sites"], "method": "Plane-wave PAW DFT in our DFT code, in a neutral periodic cell of the ideal crystal, of fixed size, at 0 K, with no zero-point energy or spin–orbit coupling. The learned potentials PET-MAD-S 1.6 and PET-OMat-S 1.0 proposed starting structures, and give none of the values. r²SCAN relaxed them with quicker settings: a 2×2×2 k-mesh, a smearing of 0.2 eV, coarser grids, larger cores for a host's late metals, and plane waves that fade out around 390 eV. r²SCAN's energies are single points at those structures, on a 5×5×5 mesh (interpolated from a coarser one) with that cutoff at 510 eV and a search for lower electronic and magnetic states, and are extrapolated from a smearing of 0.1 eV to none. PBEsol, RPBE and optB86b-vdW gave single points on the coarse mesh, with spin only where r²SCAN has moments and with those structures stretched to each one's own lattice, and take r²SCAN's correction for the mesh. Tantalum has 13 valence electrons.", "search": "As the barrier was high, each potential first led a narrow search of its own. Since a low form had been set aside, a wider search let a displaced atom go about 6.2 Å from the guest, in place of 4.7. That one isn't kept. In the one that is, the potential found 32 forms and tried 119 paths between them. Over all the searches, r²SCAN made 77 relaxations, screened the saddles that could matter by single points, and made 44 climbing-image elastic bands, from bent starts. No saddle's vibrations were calculated. The search lets the guest push out a host atom that stays near, but adds no other defect to the ideal crystal. This is diffusion through the perfect lattice, while in a real film grain boundaries are often much faster.", "definitions": "The migration barrier is the highest saddle of the lowest path found on which the guest can travel without end, over the defect's lowest form. The highest saddle over the guest's own element is the solution energy plus the barrier. The guest comes from hexagonal close-packed Hf. A relaxation volume is by how much the defect would swell the crystal at a fixed shape (which the bulk modulus also assumes), and directions are on the conventional cell's three axes.", "known_errors": "Interstitials' barriers in compounds haven't been checked against measurements. In tests, a final mesh 1.6 times as dense moved 9 barriers by 0.01 eV on average (0.4% of their size, and 0.03 eV at most), and 21 vacancies' formation energies by 0.03 eV on average (1.4% of their size, and 0.13 eV at most). Cells of twice the size moved 14 barriers by 0.09 eV on average (3.0% of their size, and 0.39 eV at most), and 12 vacancies' formation energies by 0.07 eV on average (2.3% of their size, and 0.29 eV at most). VASP in our DFT code's place moved 7 barriers by 0.01 eV on average (0.3% of their size, and 0.02 eV at most), and 4 vacancies' formation energies by 0.01 eV on average (0.3% of their size, and 0.02 eV at most). The search can miss a lower path or form. Of 53 routes that a test searched again, twice as hard and with other potentials, 4 ended with a saddle or a resting form over 0.1 eV lower, and 2 with one that much higher, by up to 23% of the barrier. ", "host": {"name": "Ta₄N₅", "structure": "rock salt with ordered vacancies on a fifth of the metal sites", "space_group": "I4/m (87)", "r²SCAN lattice constants, Å": [6.864, 6.864, 4.267], "r²SCAN bulk modulus, GPa": 311, "supercell": "135 sites, at least 12.6 Å from their images", "formation energy, eV per atom": {"r²SCAN": -1.26, "PBEsol": -1.26, "RPBE": -0.89, "optB86b-vdW": -1.26}, "r²SCAN mean Bader charges, e": {"Ta": 2.19, "N": -1.75}, "r²SCAN chemical potentials, in eV from the pure elements'": {"Ta-rich": {"Ta": 0.0, "N": -2.27}, "N-rich (where Ta vacancies cost nothing)": {"Ta": -1.96, "N": -0.7}}}, "values": {"migration barrier, eV": {"r²SCAN": 5.39, "PBEsol": 5.81, "RPBE": 5.19, "optB86b-vdW": 5.59}, "solution energy, eV": {"r²SCAN": -0.82, "PBEsol": -1.0, "RPBE": -0.38, "optB86b-vdW": -0.95}, "highest saddle over the guest's own element, eV": {"r²SCAN": 4.57, "PBEsol": 4.81, "RPBE": 4.81, "optB86b-vdW": 4.64}, "directions": "That barrier is for travel along [0 0 1] or any equivalent.", "migration barrier in all three dimensions (an upper bound), eV": {"r²SCAN": 5.5, "PBEsol": 5.81, "RPBE": 5.24, "optB86b-vdW": 5.59}, "agreement": "r²SCAN, PBEsol, RPBE and optB86b-vdW put the migration barrier from 5.19 to 5.81 eV, a spread of 12% of r²SCAN's value."}, "rates": {"about": "Each is log₁₀ of a rate in s⁻¹, as ν exp(−E/kT) with that functional's energy. ν is 4 THz, the frequency in a sine-shaped well of the limiting hop's r²SCAN height, length and mass. That leaves out the entropy and the number of equivalent hops, which can add two or more decades, and an error of 0.1 eV is 0.75 decades at 400 °C.", "one interstitial's passages over the highest saddle": {"100 °C": {"r²SCAN": -60.2, "PBEsol": -65.9, "RPBE": -57.6, "optB86b-vdW": -62.9}, "400 °C": {"r²SCAN": -27.7, "PBEsol": -30.9, "RPBE": -26.3, "optB86b-vdW": -29.3}, "800 °C": {"r²SCAN": -12.7, "PBEsol": -14.7, "RPBE": -11.8, "optB86b-vdW": -13.7}}}, "the lowest form, in r²SCAN": {"form": "The guest is on a site of Ta, 0.07 Å from its centre. An atom of Ta (4.4 Å from the guest) lies off the sites, 2.15 Å from an atom of N.", "guest's nearest atoms' distances, Å": {"N": [2.15, 2.15, 2.16, 2.18, 2.19, 2.24]}, "guest's Bader charge, e": 2.27, "guest's Bader volume, Å³": 10.1, "guest's moment, μB": 0.0, "relaxation volume, Å³": 10.1, "atoms around the guest (x y z from it, Å)": "N 0.07 -0.13 -2.15; N 0.67 2.05 0.01; N 0.07 -0.12 2.15; N -2.05 0.74 0.02; N -0.63 -2.10 -0.01; N 2.10 -0.79 0.02; Ta 2.61 1.45 0.01; Ta -1.99 0.52 2.21; Ta -2.03 0.53 -2.17; Ta -1.23 2.79 0.02; Ta -0.76 -2.17 2.16; Ta -0.76 -2.16 -2.19; Ta 2.22 -0.66 -2.17; Ta 2.18 -0.65 2.23; Ta 1.35 -2.99 0.03"}, "the highest saddle, in r²SCAN": {"on a hop in which": "an atom of Ta moves 2.86 Å", "that atom's nearest atoms' distances, Å": {"N": [1.91, 1.96, 2.06, 2.15]}, "guest's nearest atoms' distances, Å": {"N": [2.09, 2.13, 2.17, 2.2, 2.21, 2.24]}, "guest's Bader charge, e": 2.21, "guest's Bader volume, Å³": 10.0, "guest's moment, μB": 0.0, "relaxation volume, Å³": 20.0, "atoms around the guest (x y z from it, Å)": "N 0.38 0.28 -2.03; N -0.63 -2.03 0.02; N -2.06 0.67 0.03; N 2.13 -0.56 0.02; N 0.05 0.05 2.20; N 0.62 2.15 0.05; Ta -1.95 0.81 2.18; Ta -0.78 -1.95 2.22; Ta 2.02 -0.74 2.24; Ta 1.53 -2.72 -0.07; Ta 0.79 2.04 2.25; Ta -2.80 -1.49 -0.12; Ta 2.16 -0.85 -2.19; Ta -2.26 1.09 -2.06; Ta 0.95 2.25 -2.14; Ta 2.81 1.63 -0.02; Ta -1.54 2.86 0.02; Ta -0.71 -0.69 -3.26"}, "path": {"about": "Energies here are r²SCAN's with the quicker settings, over form A, which is the lowest with the final ones. These hops can be repeated without end, and each round advances the guest by 4.27 Å along [0 0 1] on average.", "forms": {"A": {"energy, eV": 0.0, "form": "The guest is on a site of Ta, 0.07 Å from its centre. An atom of Ta (4.4 Å from the guest) lies off the sites, 2.15 Å from an atom of N."}, "B": {"energy, eV": 0.22, "form": "The guest is on a site of Ta, 0.11 Å from its centre. An atom of Ta (3.2 Å from the guest) lies off the sites, 2.18 Å from an atom of N."}, "C": {"energy, eV": 1.36, "form": "The guest is on a site of Ta, 0.09 Å from its centre. Empty or shared site: Ta (2.9 Å from the guest). An atom of Ta (3.1 Å from the guest) lies off the sites, 2.14 Å from an atom of N. An atom of Ta (3.1 Å from the guest) lies off the sites, 2.14 Å from an atom of N."}, "D": {"energy, eV": 1.32, "form": "The guest lies off the sites, 2.07 Å from the nearest. Empty or shared site: Ta (2.9 Å from the guest). An atom of Ta (4.1 Å from the guest) lies off the sites, 2.05 Å from an atom of N."}, "E": {"energy, eV": 0.25, "form": "The guest lies off the sites, 2.13 Å from the nearest."}}, "hops": [{"from": "B", "to": "C", "in which": "an atom of Ta moves 3.0 Å", "top, eV": 5.09}, {"from": "C", "to": "B", "in which": "an atom of Ta moves 3.0 Å", "top, eV": 5.09}, {"from": "B", "to": "D", "in which": "the guest moves 2.91 Å", "top, eV": 5.01}, {"from": "D", "to": "E", "in which": "an atom of Ta moves 2.86 Å", "top, eV": 5.16}, {"from": "E", "to": "D", "in which": "an atom of Ta moves 2.86 Å", "top, eV": 5.16}, {"from": "D", "to": "B", "in which": "the guest moves 2.91 Å", "top, eV": 5.01}]}, "run_times": ["r²SCAN relaxation of the perfect supercell, in our DFT code (135 atoms): 188 s on 16 vCPUs (AMD EPYC).", "r²SCAN single points at the full cutoff, on the fine mesh with a search for lower electronic states, and on the coarse mesh, in our DFT code (135 atoms): 647 s on 16 vCPUs (AMD EPYC).", "single points in PBEsol, RPBE, optB86b-vdW, in our DFT code (135 atoms): 196 s on 8 vCPUs (AMD EPYC).", "relaxations of a reference crystal or molecule in each functional, in our DFT code, 8 runs (1 to 9 atoms): 5 to 170 s each on 8 vCPUs (AMD EPYC).", "a search for forms and paths with the learned potential PET-MAD-S 1.6, which only proposes structures, 2 runs (136 atoms): 4,512 to 5,747 s each on 8 vCPUs (AMD EPYC).", "a stretch of the search for the lowest path, which is many r²SCAN relaxations and elastic bands, in our DFT code, 3 runs (136 atoms): 321 to 894 s each on one H100.", "a search for forms and paths with the learned potential PET-OMat-S 1.0, which only proposes structures (136 atoms): 2,332 s on 8 vCPUs (AMD EPYC).", "r²SCAN single points at the full cutoff, on the fine mesh with a search for lower electronic states, and on the coarse mesh, in our DFT code, 5 runs (136 atoms): 45 to 66 s each on one H100.", "single points in PBEsol, RPBE, optB86b-vdW, in our DFT code (136 atoms): 37 s on one H100."]}